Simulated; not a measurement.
{"series": "180° walls in monolayers of SnS's type, with Pb and S above, Pb and X below", "what_changes": "the element X", "about": "These values are gathered from the members' own records, and the series may have further members that aren't given here. A pair of members is compared in the methods that have both. The methods disagree on it if two put it in opposite orders, each by more than any stated margin, and it's otherwise too close to tell if one is within that margin. Signs are counted likewise. A percentage is null where the mean size is within the margin. Agreement between methods doesn't show that they're right.", "quantities": [{"quantity": "the lower wall's energy in the wider stripes, in meV/Å", "methods_and_checks": ["Plane-wave PAW DFT in VASP, for free-standing layers with static nuclei, each in its method's own structure. Each layer's type of structure is assumed, and it may never have been made in that form. These walls weren't checked against measurements."], "members": [{"member": "Pb₂SSe (Pb and S above, Pb and Se below)", "note": "Its own record lists a doubt.", "r²SCAN+rVV10": 2.89}, {"member": "Pb₂STe (Pb and S above, Pb and Te below)", "r²SCAN+rVV10": 19.8, "PBEsol": 15.22, "LDA": 13.68}]}]}